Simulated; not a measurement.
{"formula": "KNbO(SeO3)2", "space_group": "Cmc2_1", "property": "effective masses", "method": {"name": "r²SCAN+rVV10 without spin–orbit coupling or phonons, as the bare bands' conductivity masses, averaged over each edge's carriers at 300 K", "program": "The DFT code and BoltzTraP2 26.3.1", "known_error": "We have no test on bands as narrow as its holes', whose masses depend strongly on the functional, and whose real carriers often hop as small polarons, while in our tests the electrons' masses of 12 semiconductors were 8% off HSE06's."}, "notes": ["The layers lie in the bc plane.", "A carrier's mass is the harmonic mean over directions.", "The distance to the next band is the least at one k-point, among the states within 0.1 eV of the edge.", "Coordinates of k are in the reciprocal axes of the conventional cell.", "The remaining notes are on the crystal's structure and ground state.", "In a wide-gap oxide of Ti, V, Nb, Ta, Mo or W, the gap in r²SCAN+rVV10 is typically 0 to 15% below the measured edge of absorption, by our tests."], "values": {"electron_mass_mₑ": 2.6, "electron_masses_by_direction_mₑ": {"along c": 1.0, "along a": 7.6, "along b": 12}, "electron_mass_within_layers_mₑ": 1.9, "electron_density_of_states_mass_mₑ": 6.3, "effective_density_of_conduction_states_at_300_K_per_cm3": 4e+20, "conduction_bottom_at": "zone-boundary point k = (0.5, 0.5, 0)", "distance_to_the_next_conduction_band_eV": 0.01, "hole_mass_mₑ": 3.1, "hole_masses_by_direction_mₑ": {"along b": 2.5, "along a": 3.0, "along c": 4.6}, "hole_mass_within_layers_mₑ": 3.2, "hole_density_of_states_mass_mₑ": 3.3, "effective_density_of_valence_states_at_300_K_per_cm3": 1.5e+20, "valence_top_at": "zone-boundary point k = (1, 0, 0)", "distance_to_the_next_valence_band_eV": 0.0}, "structure": {"cell": {"a": 10.806, "b": 8.086, "c": 7.403}, "sites": [["K", "4a", 0, 0.0443, 0], ["Nb", "4a", 0, 0.484, 0.4443], ["Se", "8b", 0.2148, 0.257, 0.7208], ["O", "4a", 0, 0.4145, 0.211], ["O", "8b", 0.1287, 0.3295, 0.5354], ["O", "8b", 0.1291, 0.3419, 0.8997], ["O", "8b", 0.1664, 0.0648, 0.7305]], "relaxed_in": "r²SCAN+rVV10", "starting_structure": "a guess, made by putting other elements into another crystal's structure, and relaxing or resizing it with learned potentials"}, "ground_state": {"method": "r²SCAN+rVV10", "program": "dft", "energy_above_hull_meV_per_atom": 0, "magnetic_order": "none"}, "run_times": {"this_property": ["r²SCAN+rVV10 single point with band energies, 5 runs (22 atoms, 36 k-points): from 6 s (bands at 36 k-points) to 62 s (bands at 210 k-points) on 16 vCPUs, summing to 3.4 min.", "BoltzTraP2, band interpolation and Boltzmann transport (22 atoms, 10 bands, 466 irreducible k-points): 4 s on 4 vCPUs (AMD EPYC).", "Together these used 54 vCPU-minutes."]}}